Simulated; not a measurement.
{"material": "P4/nmm CuMnAs(001) on P2₁/m HfSe₃(101)", "family": "metals on semiconductors and insulators", "design": {"substrate": "HfSe3", "film": "CuMnAs", "fit": 1}, "method": "One abrupt interface between two stoichiometric slabs in vacuum, at 0 K, with the film strained to the substrate. Indices are on the axes of each space group's standard setting. Each crystal was relaxed beforehand in r²SCAN+rVV10 in VASP. The learned potential PET-MAD ranked its faces and endings, and with D3 chose the arrangement, and but for magnetic metals and some other magnets set the film's thinning and inner displacements and each slab's far face, which DFT holds as they are. r²SCAN+rVV10 in our DFT code (PAW, 480 eV, dipole correction) relaxed up to 6 Å on each side of the interface, and the same atoms of each slab alone, for up to three pairs of endings. The values are those of the pair with the highest work of separation less the cost of its two cuts, which is the potential's less what the bare slabs gain in DFT. Band edges are those of the unstrained bulk crystals in HSE06, plus any spin–orbit shift from r²SCAN in VASP, lined up by the atoms' potentials in each slab's middle, and followed to the interface along any field there.", "check_against_measurements": {"summary": "The barriers were compared with published measurements on 249 pairs, whatever face was measured and with a pair's two barriers related by its measured gap, and were 0.45 eV off for electrons and 0.53 for holes (root mean square), with the largest misses on wide gaps. Their differences between two substrates under one metal beat predicting none, though for electrons only narrowly without the gaps of over 5 eV, but those between two metals on one substrate didn't: they were 0.44 eV off against 0.38, though 70% of those measured at 0.2 eV or more had the right sign. The works were compared with those of 62 pairs, mostly from liquid drops on ceramics or glass and then raised by 28% (the median by which the solid metals' calculated surface energies exceed their liquids' measured surface tensions), and were 0.76 J/m² too high on average, most of all on nitrides, SiC and diamond, and their differences were worse than predicting none (1.04 against 0.54 J/m²). The dipole is unchecked. Where two metals' barriers were calculated to differ by 0.65 eV or more, the measured difference was typically a third of that, so a ranking of metals is the calculation's, and may not hold in real contacts. The 25 electron barriers that were calculated at 0.6 eV or less, with 1.5 eV or more for holes, were 0.5 eV too low on average. About a fifth of the library was added after this comparison: most of its magnets, ordered alloys and semimetals, every crystal of over 24 atoms, and those with Pr, Nd or a noble gas. Eleven electron barriers with those metals, seven of them Cr's, were then 0.77 eV off, or 0.43 without Cr on BN, which was 2.2 eV too low. Three more were stopped unfinished.", "properties": {"electron barrier": {"bar": "missed, with an error in a change of substrate of 0.63 eV, against a bar of 0.40 and 1.31 for predicting no change", "least_change_taken_as_resolved": "0.65 eV"}, "hole barrier": {"bar": "missed, with an error in a change of substrate of 0.80 eV, against a bar of 0.40 and 1.71 for predicting no change", "least_change_taken_as_resolved": "0.8 eV"}}, "failed": {"a barrier's change between two metals on one substrate": "an error of 0.44 eV, against a bar of 0.40 and 0.38 for predicting no change", "work of separation": "an error in a change of 1.04 J/m², against a bar of 0.45 and 0.54 for predicting no change"}}, "known_limit": "Against measurements of liquid metals on crystals with a gap, this method's works of separation did worse than predicting no change. They are those of ideal, clean faces, and can be many times the measured ones, above all on diamond, SiC and nitrides.", "warnings": ["r²SCAN often makes a magnetic metal's moments too large, as it may CuMnAs's.", "Nothing tests how far the two crystals would react in time, or whether this interface could be grown. Other faces, endings or oxygen contents can give very different values."], "caution": "Some of these results are doubtful; see the notes after them.", "substrate": {"formula": "HfSe3", "space_group": "P2_1/m", "lattice_lengths_A": [5.377, 3.723, 9.495], "face": "(101)", "cells_in_the_ending": 1, "outer_planes_before_relaxing": "Se₂, HfSe at 1.4 Å, HfSe at 1.9 Å", "on_the_relaxed_bare_face": "each element's outermost atom lies at a depth of 0.0 Å for Se and 1.5 Å for Hf", "hse06_gap_eV": 0.83, "r2scan_rvv10_gap_without_spin_orbit_coupling_eV": 0.45, "spin_orbit_coupling_included": true, "bare_ionisation_energy_eV": 5.47, "bare_electron_affinity_eV": 4.65}, "film": {"formula": "CuMnAs", "space_group": "P4/nmm", "lattice_lengths_A": [3.777, 3.777, 6.269], "face": "(001)", "cells_in_the_ending": 1, "outer_planes_before_relaxing": "Cu₂, As at 1.7 Å, Mn at 2.1 Å", "on_the_relaxed_bare_face": "each element's outermost atom lies at a depth of 0.0 Å for Cu, 1.5 Å for As and 2.0 Å for Mn", "space_group_note": "The group is that without the spins. The cell was relaxed in a magnetic order of lower symmetry.", "note": "The lattice lengths are the unstrained crystal's, and the bare levels the strained film's.", "bare_work_function_eV": 4.68}, "fit": "3 cells of CuMnAs(001) on 1 of HfSe₃(101), with [100] along [010], in 42.8 Å² and 76 atoms; the film is strained by +1.5% and −1.4% in the plane and −0.1% along its normal", "values": {"electron_barrier_eV": 0.78, "hole_barrier_eV": 0.05, "work_of_separation_J_per_m2": 2.0, "shortest_distance_across_A": 2.38, "interface_dipole_eV": -0.75}, "standard_errors": {"electron_barrier_eV": 0.2, "hole_barrier_eV": 0.2, "interface_dipole_eV": 0.2}, "definitions": {"electron_barrier_eV": "The substrate's conduction edge less the Fermi level.", "hole_barrier_eV": "The Fermi level less the substrate's valence edge.", "work_of_separation_J_per_m2": "The energy to part the interface into two relaxed slabs, with the film still strained.", "shortest_distance_across_A": "The shortest distance between an atom of the substrate and one of the film.", "interface_dipole_eV": "How far joining raises the film's levels against the substrate's, from where a common vacuum level puts them.", "standard_errors": "Rough allowances for tied endings, a field in a slab, charge in r²SCAN's bands or a semimetal's gap on the k-mesh. They aren't statistical, and leave out the method's own error."}, "search": ["the learned potential PET-MAD, with D3's dispersion, relaxed 32 placings of 4 pairs of endings, and has a work of separation of 2.12 J/m² for this one", "HfSe₃ ends, before relaxing and in one cell of its face, in Se₂, HfSe at 1.4 Å, HfSe at 1.9 Å", "CuMnAs ends, before relaxing and in one cell of its face, in Cu₂, As at 1.7 Å, Mn at 2.1 Å", "the potential has no spin, and was given Ti in place of Mn", "in the search, magnetic CuMnAs kept its bulk's structure throughout"], "other_endings": ["in the same DFT with HfSe₃ ending in Se, HfSe at 1.9 Å (the cut goes through a plane of Se₂, and leaves it partly filled, with Se), which ranks 0.33 J/m² behind: electron barrier 0.10 eV, hole barrier 0.72 eV, dipole +0.04 eV and work of separation 1.72 J/m², with a bare ionisation energy of 5.36 eV for HfSe₃ and Cu–Se nearest across (its joined cell's furthest atom, of Se, moved 5.54 Å; less sure, for charge in r²SCAN's own bands, a rearranged joined cell and the start of a reaction or of mixing)", "in the same DFT with CuMnAs ending in As, Mn at 0.5 Å, Mn at 2.5 Å, As at 3.0 Å, which ranks 1.54 J/m² behind: electron barrier 0.66 eV, hole barrier 0.17 eV, dipole −0.03 eV and work of separation 0.53 J/m², with a bare work function of 5.28 eV for CuMnAs and Mn–Se nearest across (its joined cell's furthest atom, of Se, moved 0.72 Å)"], "bonding": "shortest distance across 2.38 Å (Cu–Se, the film's atom first); contacts within 1.17 times their covalent radii and 0.7 Å of both atoms' shortest: Cu–Se 28.0 per nm² at 2.38–2.66 Å", "magnetism": ["bulk CuMnAs is antiferromagnetic, with 4.0 µB on Mn, which came lowest from 8 collinear starts in VASP's r²SCAN before it was relaxed, by 18 meV for each magnetic atom; longer and non-collinear orders weren't tried, and the real crystal's may differ", "in our DFT code's spheres, which differ from VASP's, its magnetic atoms nearest the interface have 3.9 to 4.0 µB on Mn, against 3.9 µB on Mn at the bare face; inside the slab they have 3.9 to 4.0 µB on Mn", "CuMnAs's cells are counted as magnetic ones, and its slab's moments needn't cancel", "with spins started as in the bulk, the joined cell has −0.3 µB, and its parts 0.8"], "moments_of_the_structures_atoms_bohr_magnetons": [-0.0, 0.0, 0.0, -0.0, 0.0, 0.0, 0.0, 0.0, -0.0, 0.0, 0.0, -0.0, 0.0, 0.0, 0.0, 0.0, -0.0, 0.0, 0.0, -0.0, 0.0, 0.0, 0.0, 0.0, -0.0, 0.0, 0.01, -0.0, -0.0, 0.0, 0.0, -0.0, -0.01, -0.01, 0.03, -0.01, -0.01, -0.03, -0.03, 0.02, -0.09, 3.99, -3.9, 0.03, 0.01, 0.0, 0.01, 3.93, -3.89, -0.01, -0.03, -0.03, -0.09, 3.99, -3.9, 0.03, 0.01, 0.0, 0.0, 3.95, -3.95, -0.01, -0.02, -0.03, -0.09, 3.99, -3.9, 0.03, 0.01, 0.0, 0.0, 3.92, -3.98, -0.0, -0.02, -0.01], "structure": {"cell_A": [[3.723, 0.0, 0.0], [0.0, 11.502, 0.0], [0.0, 0.0, 48.0]], "symbols": "Se Se Se Hf Hf Se Se Se Se Se Se Hf Hf Se Se Se Se Se Se Hf Hf Se Se Se Se Se Se Hf Hf Se Se Se Se Se Se Hf Hf Se Se Se As Mn Mn As Cu Cu As Mn Mn As Cu Cu As Mn Mn As Cu Cu As Mn Mn As Cu Cu As Mn Mn As Cu Cu As Mn Mn As Cu Cu", "substrate_atoms": 40, "positions_from_the_learned_potential_A": [[0.93, 5.64, 7.17], [2.79, 8.57, 7.44], [2.79, 0.48, 8.37], [0.93, 9.96, 8.71], [2.79, 6.22, 9.07], [0.93, 4.21, 9.05], [0.93, 7.77, 10.31], [2.8, 10.9, 10.47], [0.93, 2.46, 11.66], [2.79, 5.42, 11.88], [2.79, 9.04, 13.01], [0.93, 7.04, 13.03], [2.79, 3.08, 13.54], [0.93, 1.07, 13.56], [0.93, 4.69, 14.67], [2.79, 7.66, 14.92], [0.93, 10.87, 16.05], [2.79, 2.34, 16.3], [2.79, 5.96, 17.41], [0.93, 3.95, 17.43], [2.79, 11.49, 17.94], [0.93, 9.49, 17.96], [0.93, 1.6, 19.07], [2.79, 4.57, 19.32], [0.93, 7.78, 20.45], [2.79, 10.75, 20.7], [2.79, 2.87, 21.81], [0.93, 0.86, 21.83], [2.79, 8.41, 22.34], [0.93, 6.4, 22.36], [0.93, 10.01, 23.42], [2.8, 1.47, 23.75], [0.93, 4.77, 25.23], [2.79, 7.76, 25.26], [2.79, 11.35, 25.98], [0.94, 9.57, 26.09], [2.79, 5.47, 26.86], [0.92, 3.61, 28.24], [0.93, 7.33, 28.15], [0.93, 11.04, 28.52], [0.93, 7.23, 40.83], [2.79, 5.32, 40.35], [0.93, 7.23, 38.35], [2.79, 5.32, 37.87], [0.93, 5.32, 36.22], [2.79, 7.23, 36.22], [0.93, 7.23, 34.56], [2.79, 5.32, 34.09], [0.93, 7.23, 32.08], [2.79, 5.32, 31.61], [0.93, 5.32, 29.95], [2.79, 7.23, 29.95], [0.93, 3.4, 40.83], [2.79, 1.48, 40.35], [0.93, 3.4, 38.35], [2.79, 1.48, 37.87], [0.93, 1.48, 36.22], [2.79, 3.4, 36.22], [0.93, 3.4, 34.56], [2.79, 1.48, 34.09], [0.93, 3.4, 32.08], [2.79, 1.48, 31.61], [0.93, 1.48, 29.95], [2.79, 3.4, 29.95], [0.93, 11.07, 40.83], [2.79, 9.15, 40.35], [0.93, 11.07, 38.35], [2.79, 9.15, 37.87], [0.93, 9.15, 36.22], [2.79, 11.07, 36.22], [0.93, 11.07, 34.56], [2.79, 9.15, 34.09], [0.93, 11.07, 32.08], [2.79, 9.15, 31.61], [0.93, 9.15, 29.95], [2.79, 11.07, 29.95]], "relaxed_positions_A": [[0.93, 5.64, 7.17], [2.79, 8.57, 7.44], [2.79, 0.48, 8.37], [0.93, 9.96, 8.71], [2.79, 6.22, 9.07], [0.93, 4.21, 9.05], [0.93, 7.77, 10.31], [2.8, 10.9, 10.47], [0.93, 2.46, 11.66], [2.79, 5.42, 11.88], [2.79, 9.04, 13.01], [0.93, 7.04, 13.03], [2.79, 3.08, 13.54], [0.93, 1.07, 13.56], [0.93, 4.69, 14.67], [2.79, 7.66, 14.92], [0.93, 10.87, 16.05], [2.79, 2.34, 16.3], [2.79, 5.96, 17.41], [0.93, 3.95, 17.43], [2.79, 11.49, 17.94], [0.93, 9.49, 17.96], [0.93, 1.6, 19.07], [2.79, 4.57, 19.32], [0.93, 7.78, 20.45], [2.79, 10.75, 20.7], [2.79, 2.87, 21.81], [0.93, 0.86, 21.83], [2.79, 8.41, 22.34], [0.93, 6.4, 22.36], [0.93, 10.03, 23.43], [2.79, 1.5, 23.76], [0.93, 4.78, 25.17], [2.79, 7.75, 25.29], [2.79, 11.36, 26.05], [0.93, 9.58, 26.08], [2.79, 5.42, 26.83], [0.93, 3.57, 28.21], [0.93, 7.27, 28.14], [0.93, 11.0, 28.59], [0.93, 7.23, 40.83], [2.79, 5.32, 40.36], [0.93, 7.23, 38.35], [2.79, 5.32, 37.87], [0.93, 5.32, 36.22], [2.79, 7.23, 36.22], [0.93, 7.22, 34.57], [2.79, 5.32, 34.09], [0.93, 7.21, 32.08], [2.79, 5.35, 31.59], [0.93, 5.31, 29.95], [2.79, 7.18, 29.89], [0.93, 3.4, 40.83], [2.79, 1.48, 40.36], [0.93, 3.4, 38.35], [2.79, 1.48, 37.87], [0.93, 1.48, 36.22], [2.79, 3.4, 36.22], [0.93, 3.4, 34.55], [2.79, 1.49, 34.06], [0.93, 3.4, 32.05], [2.79, 1.52, 31.55], [0.93, 1.61, 29.9], [2.79, 3.46, 29.96], [0.93, 11.07, 40.83], [2.79, 9.15, 40.36], [0.93, 11.07, 38.35], [2.79, 9.15, 37.87], [0.93, 9.15, 36.22], [2.79, 11.07, 36.22], [0.93, 11.07, 34.53], [2.79, 9.13, 34.1], [0.93, 11.08, 32.04], [2.79, 9.06, 31.63], [0.93, 9.06, 30.04], [2.79, 11.02, 30.07]], "largest_force_eV_per_A": 0.057}, "notes_on_the_results": {"warnings": ["The Fermi level has reached r²SCAN's own valence band, whose carriers hold it back, so the barriers are less sure. The edges are read just behind the relaxed atoms.", "The joined cell has rearranged, moving an atom of Se in HfSe₃ by 2.2 Å, and another search could end elsewhere.", "The crystals have begun to react or mix, and the values include that. These atoms have lost at least half of their shortest bonds to their own crystal, and are bonded to the other: 2 Se of HfSe₃ (from Se to Cu)."]}, "run_times": ["structure search with the learned potential PET-MAD and D3 (76 atoms): 153 s on 16 vCPUs (Intel Xeon).", "r²SCAN+rVV10 potentials and edges of a bulk crystal in our DFT code (8 atoms): 6 s on 16 vCPUs (AMD EPYC).", "HSE06 band edges of a bulk crystal in our DFT code (8 atoms): 15 s on 16 vCPUs (AMD EPYC).", "r²SCAN+rVV10 relaxation of a slab in our DFT code, 7 runs (36 to 76 atoms): 53 to 813 s each on 16 vCPUs (AMD EPYC).", "r²SCAN+rVV10 single point of a slab in our DFT code, 3 runs (76 atoms): 378 to 516 s each on 60 vCPUs (AMD EPYC, Intel Xeon).", "r²SCAN+rVV10 single point of a slab in our DFT code, 4 runs (36 to 40 atoms): 71 to 153 s each on 16 vCPUs (AMD EPYC, Intel Xeon)."]}